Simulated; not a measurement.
{"series": "Interstitials diffusing along the (110) twin boundary of HfO2 (monoclinic)", "what_changes": "the moving element or its charge", "about": "These values are gathered from the members' own records, and the series may have further members that aren't given here. A pair of members is compared in the methods that have both. The methods disagree on it if two put it in opposite orders, each by more than any stated margin, and it's otherwise too close to tell if one is within that margin. Signs are counted likewise. A percentage is null where the mean size is within the margin. Agreement between methods doesn't show that they're right.", "quantities": [{"quantity": "migration barrier in the easiest direction, in eV", "methods_and_checks": ["r²SCAN forms and saddles in the DFT code, from a learned potential's search, with the other methods as single points on those structures, scaled to their own lattices. They're at 0 K, with one defect in a small periodic cell. Each migration barrier counts from the lowest state in its own cell, so a boundary that binds the mover can have a higher one than the crystal and still carry more. A migration barrier leaves out the cost of forming the defect. A charged cell has no correction for its images. No antisites were sought. DD-PBE0 is a dielectric-dependent hybrid, whose share of exact exchange, 0.22, is one over r²SCAN's electronic permittivity of the host. This sort missed its lab check, of migration barriers in oxides. The mean error of r²SCAN was 2.69 eV for 6 measured activation energies, none in HfO₂ (75% of their size, with all of ours too low). Differences between movers in one oxide were off by 2.33 eV, or 166% of their measured size. A measured one can include the cost of forming the defect, which a migration barrier doesn't."], "members": [{"member": "H as an interstitial, at charge +1", "r²SCAN": 0.67, "HSE06": 0.68, "DD-PBE0": 0.67, "PBEsol": 0.55}, {"member": "H as an interstitial, at charge -1", "r²SCAN": 1.92, "HSE06": 1.91, "DD-PBE0": 1.89, "PBEsol": 2.05}, {"member": "the O interstitial, at charge -2", "r²SCAN": 0.48, "HSE06": 0.5, "DD-PBE0": 0.5, "PBEsol": 0.43}, {"member": "the O interstitial, at charge 0", "r²SCAN": 1.62, "HSE06": 1.92, "DD-PBE0": 1.88, "PBEsol": 1.45}, {"member": "Cu as an interstitial, at charge +1", "r²SCAN": 1.79, "HSE06": 1.9, "DD-PBE0": 1.87, "PBEsol": 1.7}, {"member": "Cu as an interstitial, at charge +2", "r²SCAN": 2.43, "HSE06": 2.46, "DD-PBE0": 2.45, "PBEsol": 2.21}, {"member": "La as an interstitial, or on a site beside an interstitial Hf atom, at charge +3", "r²SCAN": 4.29, "HSE06": 4.32, "DD-PBE0": 4.29, "PBEsol": 4.07}, {"member": "the Hf interstitial, at charge +4", "r²SCAN": 1.62, "HSE06": 1.61, "DD-PBE0": 1.59, "PBEsol": 1.61}], "agreement": {"margin": 0.05, "all methods": {"on_each_member's_sign": {"agree": 8, "disagree": 0}, "on_each_pair's_order": {"agree": 24, "disagree": 1, "too_close_to_tell": 3}}, "HSE06 against r²SCAN": {"on_each_member's_sign": {"agree": 8, "disagree": 0}, "on_each_pair's_order": {"agree": 24, "disagree": 0, "too_close_to_tell": 4}, "mean_difference": 0.06, "mean_absolute_difference_as_percent_of_the_mean_size": 3.5, "mean_absolute_difference_in_changes_between_members_as_percent_of_their_mean_size": 7.8}, "DD-PBE0 against r²SCAN": {"on_each_member's_sign": {"agree": 8, "disagree": 0}, "on_each_pair's_order": {"agree": 24, "disagree": 0, "too_close_to_tell": 4}, "mean_difference": 0.04, "mean_absolute_difference_as_percent_of_the_mean_size": 3.0, "mean_absolute_difference_in_changes_between_members_as_percent_of_their_mean_size": 7.3}, "PBEsol against r²SCAN": {"on_each_member's_sign": {"agree": 8, "disagree": 0}, "on_each_pair's_order": {"agree": 27, "disagree": 0, "too_close_to_tell": 1}, "mean_difference": -0.0938, "mean_absolute_difference_as_percent_of_the_mean_size": 6.8, "mean_absolute_difference_in_changes_between_members_as_percent_of_their_mean_size": 10.6}}}, {"quantity": "migration barrier in the easiest direction less the perfect crystal's, in eV", "methods_and_checks": ["r²SCAN forms and saddles in the DFT code, from a learned potential's search, with the other methods as single points on those structures, scaled to their own lattices. They're at 0 K, with one defect in a small periodic cell. Each migration barrier counts from the lowest state in its own cell, so a boundary that binds the mover can have a higher one than the crystal and still carry more. A migration barrier leaves out the cost of forming the defect. A charged cell has no correction for its images. No antisites were sought. DD-PBE0 is a dielectric-dependent hybrid, whose share of exact exchange, 0.22, is one over r²SCAN's electronic permittivity of the host. This sort missed its lab check, of migration barriers in oxides. The mean error of r²SCAN was 2.69 eV for 6 measured activation energies, none in HfO₂ (75% of their size, with all of ours too low). Differences between movers in one oxide were off by 2.33 eV, or 166% of their measured size. A measured one can include the cost of forming the defect, which a migration barrier doesn't."], "members": [{"member": "H as an interstitial, at charge +1", "r²SCAN": 0.14, "HSE06": 0.15, "DD-PBE0": 0.14, "PBEsol": 0.04}, {"member": "H as an interstitial, at charge -1", "r²SCAN": 0.29, "HSE06": 0.28, "DD-PBE0": 0.28, "PBEsol": 0.49}, {"member": "the O interstitial, at charge -2", "r²SCAN": 0.26, "HSE06": 0.26, "DD-PBE0": 0.26, "PBEsol": 0.21}, {"member": "the O interstitial, at charge 0", "r²SCAN": 0.72, "HSE06": 0.67, "DD-PBE0": 0.67, "PBEsol": 0.7}, {"member": "Cu as an interstitial, at charge +1", "r²SCAN": -0.07, "HSE06": 0.0, "DD-PBE0": -0.01, "PBEsol": -0.12}, {"member": "Cu as an interstitial, at charge +2", "r²SCAN": -0.75, "HSE06": -0.87, "DD-PBE0": -0.84, "PBEsol": -0.71}, {"member": "La as an interstitial, or on a site beside an interstitial Hf atom, at charge +3", "r²SCAN": 1.75, "HSE06": 1.71, "DD-PBE0": 1.68, "PBEsol": 1.71}, {"member": "the Hf interstitial, at charge +4", "r²SCAN": -0.66, "HSE06": -0.67, "DD-PBE0": -0.66, "PBEsol": -0.57}], "agreement": {"margin": 0.05, "all methods": {"on_each_member's_sign": {"agree": 6, "disagree": 0, "too_close_to_tell": 2}, "on_each_pair's_order": {"agree": 27, "disagree": 0, "too_close_to_tell": 1}}, "HSE06 against r²SCAN": {"on_each_member's_sign": {"agree": 7, "disagree": 0, "too_close_to_tell": 1}, "on_each_pair's_order": {"agree": 27, "disagree": 0, "too_close_to_tell": 1}, "mean_difference": -0.0187, "mean_absolute_difference_as_percent_of_the_mean_size": 6.7, "mean_absolute_difference_in_changes_between_members_as_percent_of_their_mean_size": 6.8}, "DD-PBE0 against r²SCAN": {"on_each_member's_sign": {"agree": 7, "disagree": 0, "too_close_to_tell": 1}, "on_each_pair's_order": {"agree": 27, "disagree": 0, "too_close_to_tell": 1}, "mean_difference": -0.02, "mean_absolute_difference_as_percent_of_the_mean_size": 6.0, "mean_absolute_difference_in_changes_between_members_as_percent_of_their_mean_size": 6.1}, "PBEsol against r²SCAN": {"on_each_member's_sign": {"agree": 7, "disagree": 0, "too_close_to_tell": 1}, "on_each_pair's_order": {"agree": 27, "disagree": 0, "too_close_to_tell": 1}, "mean_difference": 0.00875, "mean_absolute_difference_as_percent_of_the_mean_size": 12.7, "mean_absolute_difference_in_changes_between_members_as_percent_of_their_mean_size": 12.1}}}]}